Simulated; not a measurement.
{"series": "Wet etching by water, helped by NH₄⁺, with 3 further water molecules: Si–NHSiH₃, with NH₂ or F on the centre", "what_changes": "the number of F groups on the centre", "about": "These values are gathered from the members' own records, and the series may have further members that aren't given here. A pair of members is compared in the methods that have both. The methods disagree on it if two put it in opposite orders, each by more than any stated margin, and it's otherwise too close to tell if one is within that margin. Signs are counted likewise. A percentage is null where the mean size is within the margin. Agreement between methods doesn't show that they're right.", "quantities": [{"quantity": "the free-energy barrier at 25 °C, in kJ/mol, as the largest rise from the separate reactants, their complex or an intermediate", "methods_and_checks": ["Each cluster is a free molecule, whose name gives the bond that breaks after a dash, or as atoms 1 and 2 of its SMILES, and one step's rate isn't a film's etch rate. The functionals' values are def2-TZVPD single points by PySCF 2.15.1, in SMD water unless another continuum is named, on B3LYP-D4's structures, which a learned potential proposed, and with B3LYP-D4's vibrations. Any CCSD(T) is Psi4 1.11's DLPNO, with MP2's correction to the basis limit and ωB97M-V's solvation. The separate reactants are the cluster alone, and the etchant with its waters, each at 1 mol/L but for water, which is pure. Every method's barrier is along the path whose top is the lowest found by ωB97M-V, though it may start from a minimum beside that path, and every method's highest free energy is on that same path, which needn't be the lowest by the other methods. These calculations missed their check against measurements. ωB97M-V's barriers are 13 kJ/mol (17%) off on average for molecules in water, and order 49 of 53 clearly different pairs rightly, but its differences are about as far off as the measured ones are large. Against films' etch rates it's 27 kJ/mol (30%) off for Si, Ge and their compounds, and 44 (54%) too low for metals' oxides. It orders only 24 of 35 clear pairs of films rightly, and wrongly makes nitride faster than silica in dilute HF, and Ge slower than Si in H₂O₂.", "Water's own path also runs in such a bath, so a barrier above water's doesn't mean that this etchant slows the step."], "members": [{"member": "Si(NH₂)₃–NHSiH₃", "note": "Associative.", "ωB97M-V": 50.4, "PBE0-D3(BJ)": 45.6, "r²SCAN-D4": 39.8, "LC-ωPBE-D3(BJ)": 51.2, "ωB97M-V in C-PCM": 56.2}, {"member": "Si(NH₂)₂F–NHSiH₃", "note": "Associative.", "ωB97M-V": 54.2, "PBE0-D3(BJ)": 46.8, "r²SCAN-D4": 41.8, "LC-ωPBE-D3(BJ)": 57.3, "ωB97M-V in C-PCM": 60.6}, {"member": "SiF₃–NHSiH₃", "note": "Associative.", "ωB97M-V": 40.0, "PBE0-D3(BJ)": 39.6, "r²SCAN-D4": 32.0, "LC-ωPBE-D3(BJ)": 43.9, "ωB97M-V in C-PCM": 52.6}], "agreement": {"margin": 4.0, "all methods": {"on_each_member's_sign": {"agree": 3, "disagree": 0}, "on_each_pair's_order": {"agree": 1, "disagree": 0, "too_close_to_tell": 2}}, "PBE0-D3(BJ) against ωB97M-V": {"on_each_member's_sign": {"agree": 3, "disagree": 0}, "on_each_pair's_order": {"agree": 2, "disagree": 0, "too_close_to_tell": 1}, "mean_difference": -4.2, "mean_absolute_difference_as_percent_of_the_mean_size": 8.7, "mean_absolute_difference_in_changes_between_members_as_percent_of_their_mean_size": 49.3}, "r²SCAN-D4 against ωB97M-V": {"on_each_member's_sign": {"agree": 3, "disagree": 0}, "on_each_pair's_order": {"agree": 2, "disagree": 0, "too_close_to_tell": 1}, "mean_difference": -10.3, "mean_absolute_difference_as_percent_of_the_mean_size": 21.4, "mean_absolute_difference_in_changes_between_members_as_percent_of_their_mean_size": 31.0}, "LC-ωPBE-D3(BJ) against ωB97M-V": {"on_each_member's_sign": {"agree": 3, "disagree": 0}, "on_each_pair's_order": {"agree": 2, "disagree": 0, "too_close_to_tell": 1}, "mean_difference": 2.6, "mean_absolute_difference_as_percent_of_the_mean_size": 5.4, "mean_absolute_difference_in_changes_between_members_as_percent_of_their_mean_size": 21.8}, "ωB97M-V in C-PCM against ωB97M-V": {"on_each_member's_sign": {"agree": 3, "disagree": 0}, "on_each_pair's_order": {"agree": 1, "disagree": 0, "too_close_to_tell": 2}, "mean_difference": 8.27, "mean_absolute_difference_as_percent_of_the_mean_size": 17.2, "mean_absolute_difference_in_changes_between_members_as_percent_of_their_mean_size": 47.9}}}, {"quantity": "the path's highest free energy above the separate reactants at 25 °C, in kJ/mol", "methods_and_checks": ["Each cluster is a free molecule, whose name gives the bond that breaks after a dash, or as atoms 1 and 2 of its SMILES, and one step's rate isn't a film's etch rate. The functionals' values are def2-TZVPD single points by PySCF 2.15.1, in SMD water unless another continuum is named, on B3LYP-D4's structures, which a learned potential proposed, and with B3LYP-D4's vibrations. Any CCSD(T) is Psi4 1.11's DLPNO, with MP2's correction to the basis limit and ωB97M-V's solvation. The separate reactants are the cluster alone, and the etchant with its waters, each at 1 mol/L but for water, which is pure. Every method's barrier is along the path whose top is the lowest found by ωB97M-V, though it may start from a minimum beside that path, and every method's highest free energy is on that same path, which needn't be the lowest by the other methods. These calculations missed their check against measurements. ωB97M-V's barriers are 13 kJ/mol (17%) off on average for molecules in water, and order 49 of 53 clearly different pairs rightly, but its differences are about as far off as the measured ones are large. Against films' etch rates it's 27 kJ/mol (30%) off for Si, Ge and their compounds, and 44 (54%) too low for metals' oxides. It orders only 24 of 35 clear pairs of films rightly, and wrongly makes nitride faster than silica in dilute HF, and Ge slower than Si in H₂O₂.", "Water's own path also runs in such a bath, so a barrier above water's doesn't mean that this etchant slows the step."], "members": [{"member": "Si(NH₂)₃–NHSiH₃", "ωB97M-V": 50.4, "PBE0-D3(BJ)": 45.6, "r²SCAN-D4": 39.8, "LC-ωPBE-D3(BJ)": 51.2, "ωB97M-V in C-PCM": 54.9}, {"member": "Si(NH₂)₂F–NHSiH₃", "ωB97M-V": 54.2, "PBE0-D3(BJ)": 46.8, "r²SCAN-D4": 41.8, "LC-ωPBE-D3(BJ)": 57.3, "ωB97M-V in C-PCM": 60.6}, {"member": "SiF₃–NHSiH₃", "ωB97M-V": 40.0, "PBE0-D3(BJ)": 39.6, "r²SCAN-D4": 32.0, "LC-ωPBE-D3(BJ)": 43.9, "ωB97M-V in C-PCM": 52.6}], "agreement": {"margin": 4.0, "all methods": {"on_each_member's_sign": {"agree": 3, "disagree": 0}, "on_each_pair's_order": {"agree": 1, "disagree": 0, "too_close_to_tell": 2}}, "PBE0-D3(BJ) against ωB97M-V": {"on_each_member's_sign": {"agree": 3, "disagree": 0}, "on_each_pair's_order": {"agree": 2, "disagree": 0, "too_close_to_tell": 1}, "mean_difference": -4.2, "mean_absolute_difference_as_percent_of_the_mean_size": 8.7, "mean_absolute_difference_in_changes_between_members_as_percent_of_their_mean_size": 49.3}, "r²SCAN-D4 against ωB97M-V": {"on_each_member's_sign": {"agree": 3, "disagree": 0}, "on_each_pair's_order": {"agree": 2, "disagree": 0, "too_close_to_tell": 1}, "mean_difference": -10.3, "mean_absolute_difference_as_percent_of_the_mean_size": 21.4, "mean_absolute_difference_in_changes_between_members_as_percent_of_their_mean_size": 31.0}, "LC-ωPBE-D3(BJ) against ωB97M-V": {"on_each_member's_sign": {"agree": 3, "disagree": 0}, "on_each_pair's_order": {"agree": 2, "disagree": 0, "too_close_to_tell": 1}, "mean_difference": 2.6, "mean_absolute_difference_as_percent_of_the_mean_size": 5.4, "mean_absolute_difference_in_changes_between_members_as_percent_of_their_mean_size": 21.8}, "ωB97M-V in C-PCM against ωB97M-V": {"on_each_member's_sign": {"agree": 3, "disagree": 0}, "on_each_pair's_order": {"agree": 1, "disagree": 0, "too_close_to_tell": 2}, "mean_difference": 7.83, "mean_absolute_difference_as_percent_of_the_mean_size": 16.3, "mean_absolute_difference_in_changes_between_members_as_percent_of_their_mean_size": 57.0}}}]}